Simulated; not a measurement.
{"series": "Paramagnetic pairs with an interstitial F in silicon, at the charge +1", "what_changes": "its partner (a small v is a vacancy)", "about": "These values are gathered from the members' own records, and the series may have further members that aren't given here. A pair of members is compared in the methods that have both. The methods disagree on it if two put it in opposite orders, each by more than any stated margin, and it's otherwise too close to tell if one is within that margin. Signs are counted likewise. A percentage is null where the mean size is within the margin. Agreement between methods doesn't show that they're right.", "quantities": [{"quantity": "the principal hyperfine coupling of ²⁹Si, for the shell and along the axis where it's largest in HSE06, in MHz", "methods_and_checks": ["These are calculated by DFT in VASP, in HSE06, a dielectric-dependent PBE0, r²SCAN and PBEsol, all at HSE06's static structure, with no spin–orbit coupling. Even in the hybrids, a small isotropic part can be off by tens of per cent or more for that reason, as each record's tests on radicals show. Each cell has one k-point. For the same spin density a coupling goes as 1/S. Against measured couplings, HSE06's median error in size was 7% for nuclei other than transition-metal guests' own, which passed our check, and 39% for those, which missed it: d³ and d⁵ ions were too small, and the d⁷ and d⁸ ions of Co, Ni and Cu too large."], "members": [{"member": "As_Si, S = 1/2", "note": "never the lowest charge; its spin is spread widely", "HSE06": -213.0, "DD-PBE0": -186.0, "r²SCAN": -227.0, "PBEsol": -159.0}, {"member": "Au_Si, S = 1/2", "note": "its own record has a further note. The energy changes little in HSE06 as the spin is shared otherwise among its atoms, so a real centre may share it otherwise, or show an average.", "HSE06": -128.0, "DD-PBE0": -109.0, "r²SCAN": -136.0, "PBEsol": -88.7}, {"member": "Zn_Si, S = 1", "note": "another state is close; its one k-point may be rough. In PBEsol this coupling differs between the one k-point and a mesh by 25% of the larger.", "HSE06": -55.7, "DD-PBE0": -42.9, "r²SCAN": -50.3, "PBEsol": -32.9}], "agreement": {"margin": 1.0, "all methods": {"on_each_member's_sign": {"agree": 3, "disagree": 0}, "on_each_pair's_order": {"agree": 3, "disagree": 0}}, "DD-PBE0 against HSE06": {"on_each_member's_sign": {"agree": 3, "disagree": 0}, "on_each_pair's_order": {"agree": 3, "disagree": 0}, "mean_difference": 19.6, "mean_absolute_difference_as_percent_of_the_mean_size": 14.8, "mean_absolute_difference_in_changes_between_members_as_percent_of_their_mean_size": 9.0}, "r²SCAN against HSE06": {"on_each_member's_sign": {"agree": 3, "disagree": 0}, "on_each_pair's_order": {"agree": 3, "disagree": 0}, "mean_difference": -5.53, "mean_absolute_difference_as_percent_of_the_mean_size": 6.9, "mean_absolute_difference_in_changes_between_members_as_percent_of_their_mean_size": 12.3}, "PBEsol against HSE06": {"on_each_member's_sign": {"agree": 3, "disagree": 0}, "on_each_pair's_order": {"agree": 3, "disagree": 0}, "mean_difference": 38.7, "mean_absolute_difference_as_percent_of_the_mean_size": 29.3, "mean_absolute_difference_in_changes_between_members_as_percent_of_their_mean_size": 19.8}}}]}